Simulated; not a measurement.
{"material": "amorphous As₂₇Ge₂₀Si₁₀Te₄₃", "family": "chalcogenide glasses", "design": {"Ge": 20, "As": 27, "Sb": 0, "Si": 10, "Ga": 0, "chalcogens": {"Te": 100}}, "nominal_atomic_percent": {"As": 27, "Ge": 20, "Si": 10, "Te": 43.0}, "method": "One small cell of this glass, which a learned potential quenched from the melt. r²SCAN-D3 in the DFT code relaxed the atoms without spin, in a cell whose volume the potential had set, and HSE06 was run on the result. A gap lies between a cell's highest filled and lowest empty levels at Γ. The gap without tail states leaves about four orbitals per hundred atoms out of each band. The formation energy is from the elements' crystals, with no correction. The quench is many orders of magnitude faster than any real melt's, and the glass has no hydrogen or pores, so a deposited film may be denser or lighter. This composition may crystallise or unmix when it is really melted. In tests r²SCAN-D3 lowered the potential's resting cells by 20 to 75 meV/atom, so the potential's structures are approximate.", "check_against_measurements": "None of these values has been checked against measurements.", "atoms_in_the_cell": {"As": 22, "Ge": 17, "Si": 8, "Te": 35}, "shows_crystalline_order": false, "formation_energy_ev_per_atom": 0.075, "r2scan_gap_ev": 0.165, "r2scan_gap_without_tail_states_ev": 1.191, "hse06_gap_ev": 0.275, "hse06_gap_without_tail_states_ev": 1.517, "relaxation": {"converged": true, "steps": 30, "energy_change_ev": -2.346, "largest_force_left_ev_per_angstrom": 0.053}, "structure_from_the_learned_potential": {"cubic_cell_side_angstrom": 13.699, "positions_angstrom": {"As": [[12.669, 8.895, 0.364], [12.408, 12.971, 10.636], [10.897, 1.5, 13.478], [7.792, 9.501, 5.377], [0.707, 11.965, 4.955], [5.383, 11.338, 8.327], [3.987, 8.569, 11.084], [13.643, 10.622, 1.972], [9.172, 7.927, 2.04], [7.691, 6.501, 12.683], [11.934, 4.536, 6.063], [5.696, 0.669, 10.554], [0.655, 12.111, 12.056], [11.475, 5.334, 12.63], [5.109, 9.175, 13.193], [2.228, 10.224, 7.855], [5.704, 4.586, 10.353], [4.111, 10.706, 6.29], [9.22, 8.373, 13.294], [7.635, 1.869, 9.468], [1.002, 12.344, 7.392], [11.437, 5.106, 1.417]], "Ge": [[7.392, 10.011, 12.87], [13.698, 4.342, 7.975], [4.215, 4.015, 8.324], [12.591, 13.626, 4.422], [12.846, 11.337, 8.741], [10.812, 8.086, 7.296], [5.498, 8.684, 5.901], [1.684, 7.642, 4.215], [6.501, 1.58, 7.279], [4.453, 11.672, 3.356], [4.092, 6.11, 11.435], [3.542, 11.121, 13.491], [13.205, 1.905, 3.021], [9.379, 0.524, 4.743], [1.89, 2.701, 10.939], [12.569, 6.913, 6.043], [5.328, 7.411, 1.623]], "Si": [[5.631, 9.214, 9.476], [5.092, 12.548, 1.049], [0.12, 5.17, 1.193], [11.206, 2.707, 1.865], [12.934, 10.204, 12.111], [9.248, 4.781, 12.004], [13.665, 3.574, 4.739], [12.278, 3.104, 12.335]], "Te": [[10.582, 12.435, 3.238], [10.718, 11.364, 11.855], [10.767, 10.695, 7.299], [4.084, 1.19, 8.483], [0.804, 3.01, 13.616], [12.603, 7.972, 3.73], [9.278, 4.783, 9.46], [2.603, 9.988, 2.082], [10.986, 6.992, 9.669], [9.149, 13.568, 9.15], [0.963, 7.246, 13.661], [3.847, 5.489, 0.279], [7.056, 13.315, 5.629], [1.329, 7.044, 6.871], [1.84, 5.325, 10.281], [7.9, 9.889, 10.3], [6.012, 3.888, 6.277], [2.62, 13.563, 4.096], [8.903, 7.153, 5.743], [11.299, 0.865, 6.542], [7.64, 5.794, 1.548], [3.274, 11.605, 9.866], [13.563, 9.035, 9.962], [4.128, 1.124, 1.11], [7.289, 9.663, 2.757], [4.601, 6.884, 4.256], [4.847, 2.676, 12.055], [13.662, 12.972, 0.722], [8.548, 2.522, 12.911], [7.393, 12.52, 13.66], [1.574, 4.966, 3.288], [9.103, 2.728, 3.316], [5.677, 7.172, 8.036], [12.803, 2.426, 9.925], [1.499, 2.63, 6.523]]}}, "structure_relaxed_by_dft": {"cubic_cell_side_angstrom": 13.699, "positions_angstrom": {"As": [[12.838, 9.041, 0.354], [11.32, 12.994, 10.165], [10.985, 1.441, 13.579], [7.504, 9.67, 5.622], [0.821, 12.026, 5.111], [5.681, 11.17, 8.576], [3.818, 8.482, 11.076], [13.669, 10.796, 2.001], [9.007, 7.63, 2.506], [7.681, 6.371, 13.025], [11.633, 4.49, 6.034], [5.985, 0.724, 10.287], [1.204, 12.08, 12.228], [11.522, 5.256, 12.732], [4.708, 9.168, 13.213], [2.303, 10.716, 8.003], [5.972, 4.74, 10.153], [4.269, 11.208, 6.522], [9.01, 8.34, 0.062], [8.201, 1.365, 9.281], [0.84, 12.663, 7.516], [11.487, 5.049, 1.487]], "Ge": [[7.098, 9.807, 12.912], [13.432, 4.793, 7.896], [4.829, 4.243, 7.856], [12.652, 13.515, 4.397], [12.577, 11.441, 8.557], [10.725, 8.061, 7.258], [5.127, 8.957, 5.842], [1.318, 7.608, 4.03], [7.01, 1.551, 7.088], [4.32, 11.745, 3.251], [4.176, 6.038, 11.293], [3.351, 11.261, 13.418], [13.323, 1.868, 3.104], [9.478, 0.332, 4.523], [1.792, 2.825, 10.908], [12.226, 6.861, 5.77], [5.389, 7.273, 1.595]], "Si": [[5.579, 8.945, 9.55], [4.847, 12.752, 0.987], [0.149, 5.182, 1.238], [11.289, 2.635, 1.95], [13.245, 10.378, 12.12], [9.291, 4.757, 12.167], [13.461, 3.468, 4.9], [12.276, 3.03, 12.397]], "Te": [[10.718, 12.204, 3.152], [10.937, 11.349, 12.152], [10.956, 10.595, 6.722], [4.582, 1.276, 8.091], [0.89, 3.051, 13.618], [12.205, 8.087, 3.541], [9.315, 4.899, 9.608], [2.514, 10.064, 2.039], [11.202, 7.013, 9.658], [8.879, 12.574, 9.302], [1.113, 7.276, 0.129], [3.987, 5.302, 0.123], [7.101, 13.336, 5.317], [0.976, 7.222, 6.741], [1.961, 5.312, 10.071], [7.899, 8.883, 10.535], [7.128, 3.994, 6.322], [2.624, 13.692, 4.088], [8.368, 7.316, 6.329], [11.225, 0.568, 6.508], [7.54, 5.417, 1.818], [3.581, 11.926, 9.999], [13.577, 9.308, 9.842], [4.503, 1.441, 1.138], [7.342, 9.566, 2.965], [4.373, 7.043, 4.194], [5.337, 2.788, 11.83], [0.243, 13.061, 0.685], [8.605, 2.414, 12.909], [7.14, 12.371, 13.515], [1.434, 4.88, 3.42], [9.093, 2.556, 3.228], [4.731, 7.301, 7.836], [12.852, 2.554, 9.98], [1.319, 2.906, 6.78]]}}, "run_times": ["a learned potential's quench at 0.5 K/ps in LAMMPS, 4 melts to a run, 4 runs (400 atoms): 5,333 to 8,812 s each on 4 vCPUs (AMD EPYC, Intel Xeon).", "a learned potential's quench of 6 small cells in LAMMPS (81 atoms): 368 s on 4 vCPUs (AMD EPYC).", "r²SCAN-D3 relaxation, 6 runs (80 to 82 atoms): 186 to 405 s each on 16 vCPUs (AMD EPYC, Intel Xeon).", "r²SCAN-D3 single point, 6 runs (80 to 82 atoms): 10 to 37 s each on 16 vCPUs (AMD EPYC, Intel Xeon).", "HSE06 single point, 6 runs (80 to 82 atoms): 25 to 44 s each on 16 vCPUs (AMD EPYC)."]}